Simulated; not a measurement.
{"material": "R-3m NaTmS₂(10-14) on Fddd Ag₂SeO₄(011)", "family": "junctions of semiconductors and insulators", "design": {"substrate": "Ag2SeO4", "film": "NaTmS2", "fit": 1}, "method": "One abrupt interface between two stoichiometric slabs in vacuum, at 0 K, with the film strained to the substrate. Indices are on the axes of each space group's standard setting. Each crystal was relaxed beforehand in r²SCAN+rVV10 in VASP. The learned potential PET-MAD ranked its faces and endings, and with D3 chose the arrangement, and but for magnetic metals and some other magnets set the film's thinning and inner displacements and each slab's far face, which DFT holds as they are. r²SCAN+rVV10 in our DFT code (PAW, 480 eV, dipole correction) relaxed up to 6 Å on each side of the interface, and the same atoms of each slab alone, for up to three pairs of endings. The values are those of the pair with the highest work of separation less the cost of its two cuts, which is the potential's less what the bare slabs gain in DFT. Band edges are those of the unstrained bulk crystals in HSE06, plus any spin–orbit shift from r²SCAN in VASP, lined up by the atoms' potentials in each slab's middle, and followed to the interface along any field there.", "check_against_measurements": {"summary": "The valence offsets were compared with published measurements on 103 pairs, whatever face was measured, and the conduction offsets on 40, many of them derived from measured gaps. They were 0.91 and 0.93 eV off (root mean square). Half of the valence offsets were within 0.38 eV, but 19 missed by over 1 eV, and the worst by 3.9 eV. Sorted afterwards, those with a face that is said to be made neutral by a partly filled plane, or with a warning of a field, did no better than predicting no change, and those with a gap of over 6 eV were about 1.2 eV off. The work and the dipole are unchecked. About a fifth of the library was added after this comparison: most of its magnets, ordered alloys and semimetals, every crystal of over 24 atoms, and those with Pr, Nd or a noble gas.", "properties": {"valence offset": {"bar": "missed, with a mean error in a change of 0.92 eV, against a bar of 0.35 and 1.76 for predicting no change", "least_change_taken_as_resolved": "0.95 eV"}, "conduction offset": {"bar": "missed, with a mean error in a change of 0.70 eV, against a bar of 0.35 and 1.42 for predicting no change", "least_change_taken_as_resolved": "0.95 eV"}}}, "known_limit": "Where our DFT code holds a lanthanide's 4f shell in the core, it uses pslibrary's PAW files with an added f projector. That projector was set by agreement with VASP, so a repeat in VASP isn't wholly independent. Our DFT code often warns that a k-mesh, which is shifted off Γ, lacks the crystal's symmetry. For 107 bulk crystals with that warning, the HSE06 gaps were within 0.1 eV of VASP's. Its effect on the slabs is untested.", "warnings": ["The 4f electrons of Tm are held in the core, as for a trivalent atom, by pslibrary's PAW files with an added f projector that was set by agreement with VASP.", "Nothing tests how far the two crystals would react in time, or whether this interface could be grown. Other faces, endings or oxygen contents can give very different values."], "caution": "Some of these results are doubtful; see the notes after them.", "substrate": {"formula": "Ag2SeO4", "space_group": "Fddd", "lattice_lengths_A": [5.957, 10.39, 12.924], "face": "(011)", "cells_in_the_ending": 1, "outer_planes_before_relaxing": "Ag₂O₂, Se₂O₂ at 1.4 Å, O₂ at 1.7 Å, Ag₂O₂ at 2.9 Å", "on_the_relaxed_bare_face": "each element's outermost atom lies at a depth of 0.0 Å for O, 0.5 Å for Ag and 1.3 Å for Se", "hse06_gap_eV": 2.03, "r2scan_rvv10_gap_without_spin_orbit_coupling_eV": 0.72, "spin_orbit_coupling_included": true, "bare_ionisation_energy_eV": 7.1, "bare_electron_affinity_eV": 5.06}, "film": {"formula": "NaTmS2", "space_group": "R-3m", "lattice_lengths_A": [3.896, 3.896, 19.649], "face": "(10-14)", "cells_in_the_ending": 1, "outer_planes_before_relaxing": "NaTmS₂, NaTmS₂ at 2.9 Å", "on_the_relaxed_bare_face": "each element's outermost atom lies at a depth of 0.0 Å for S, 0.1 Å for Na and 0.3 Å for Tm", "note": "The lattice lengths are the unstrained crystal's, and the bare levels the strained film's.", "hse06_gap_eV": 3.17, "r2scan_rvv10_gap_without_spin_orbit_coupling_eV": 2.67, "spin_orbit_coupling_included": true, "bare_ionisation_energy_eV": 5.79, "bare_electron_affinity_eV": 2.62}, "fit": "3 cells of NaTmS₂(10-14) on 2 of Ag₂SeO₄(011), with [20-2-1] along [01-1], in 98.8 Å² and 252 atoms; the film is strained by +4.3% and +1.9% in the plane and −1.3% along its normal", "values": {"valence_offset_eV": 0.9, "conduction_offset_eV": 2.03, "work_of_separation_J_per_m2": 0.95, "shortest_distance_across_A": 2.2, "interface_dipole_eV": -0.41, "alignment": "staggered (type II), with the lower conduction edge in Ag₂SeO₄ and the higher valence edge in NaTmS₂"}, "standard_errors": {}, "definitions": {"valence_offset_eV": "The film's valence edge less the substrate's.", "conduction_offset_eV": "The film's conduction edge less the substrate's.", "work_of_separation_J_per_m2": "The energy to part the interface into two relaxed slabs, with the film still strained.", "shortest_distance_across_A": "The shortest distance between an atom of the substrate and one of the film.", "interface_dipole_eV": "How far joining raises the film's levels against the substrate's, from where a common vacuum level puts them."}, "search": ["the learned potential PET-MAD, with D3's dispersion, relaxed 32 placings, and has a work of separation of 0.97 J/m² for this one", "Ag₂SeO₄ ends, before relaxing and in one cell of its face, in Ag₂O₂, Se₂O₂ at 1.4 Å, O₂ at 1.7 Å, Ag₂O₂ at 2.9 Å", "NaTmS₂ ends, before relaxing and in one cell of its face, in NaTmS₂, NaTmS₂ at 2.9 Å", "the potential has no spin, and was given Y in place of Tm"], "other_endings": [], "bonding": "shortest distance across 2.20 Å (Tm–O, the film's atom first); contacts within 1.17 times their covalent radii and 0.7 Å of both atoms' shortest: Tm–O 3.0 per nm² at 2.20–2.43 Å, Na–O 2.0 per nm² at 2.34–2.36 Å, S–Ag 4.0 per nm² at 2.36–2.55 Å, Na–Ag 1.0 per nm² at 2.94 Å", "structure": {"cell_A": [[0.0, 8.291, 0.0], [-11.915, 0.0, 0.0], [0.0, 0.0, 56.0]], "symbols": "Ag Ag O O O O Se Se O O O O Ag Ag Ag Ag O O O O Se Se O O O O Ag Ag Ag Ag O O O O Se Se O O O O Ag Ag Ag Ag O O O O Se Se O O O O Ag Ag Ag Ag O O O O Se Se O O O O Ag Ag Ag Ag O O O O Se Se O O O O Ag Ag Ag Ag O O O O Se Se O O O O Ag Ag Ag Ag O O O O Se Se O O O O Ag Ag Ag Ag O O O O Se Se O O O O Ag Ag Ag Ag O O O O Se Se O O O O Ag Ag Ag Ag O O O O Se Se O O O O Ag Ag Ag Ag O O O O Se Se O O O O Ag Ag S Na Tm S S Na Tm S S Na Tm S S Na Tm S S Na Tm S S Na Tm S S Na Tm S S Na Tm S S Na Tm S S Na Tm S S Na Tm S S Na Tm S S Na Tm S S Na Tm S S Na Tm S S Na Tm S S Na Tm S S Na Tm S S Na Tm S S Na Tm S S Na Tm S", "substrate_atoms": 168, "positions_from_the_learned_potential_A": [[-1.47, 4.5, 7.52], [-3.02, 0.35, 7.52], [-5.49, 3.71, 7.01], [-4.97, 7.86, 7.01], [-1.02, 1.06, 8.08], [-3.48, 5.21, 8.07], [-4.46, 3.87, 8.28], [-0.03, 8.02, 8.29], [-3.48, 2.54, 8.44], [-1.0, 6.69, 8.46], [-5.12, 8.18, 9.71], [-5.31, 4.03, 9.71], [-3.08, 6.81, 9.81], [-1.41, 2.66, 9.81], [-4.45, 1.82, 10.87], [-5.97, 5.96, 10.87], [-2.43, 0.47, 11.02], [-2.04, 4.62, 11.02], [-3.91, 6.1, 12.21], [-0.55, 1.95, 12.21], [-1.49, 0.58, 12.38], [-2.98, 4.73, 12.38], [-0.55, 7.51, 12.56], [-3.91, 3.36, 12.56], [-2.04, 4.85, 13.75], [-2.43, 0.71, 13.75], [-0.0, 3.54, 13.86], [-4.47, 7.69, 13.86], [-1.49, 6.81, 14.95], [-2.98, 2.66, 14.95], [-5.4, 5.5, 15.06], [-5.02, 1.35, 15.06], [-0.94, 2.84, 16.25], [-3.53, 6.99, 16.25], [-4.47, 5.62, 16.43], [-5.96, 1.47, 16.43], [-3.53, 4.25, 16.6], [-0.94, 0.11, 16.6], [-5.02, 1.6, 17.8], [-5.4, 5.74, 17.8], [-2.98, 0.29, 17.91], [-1.49, 4.43, 17.91], [-4.47, 3.55, 19.0], [-5.96, 7.7, 19.0], [-2.43, 2.24, 19.11], [-2.04, 6.39, 19.11], [-3.91, 7.88, 20.3], [-0.55, 3.73, 20.3], [-1.49, 2.36, 20.48], [-2.98, 6.51, 20.48], [-0.55, 1.0, 20.65], [-3.91, 5.14, 20.65], [-2.04, 6.63, 21.85], [-2.43, 2.49, 21.85], [-0.0, 5.32, 21.95], [-4.47, 1.18, 21.95], [-1.49, 0.3, 23.05], [-2.98, 4.44, 23.05], [-5.4, 7.28, 23.15], [-5.02, 3.13, 23.15], [-0.94, 4.62, 24.35], [-3.53, 0.48, 24.35], [-4.47, 7.4, 24.53], [-5.96, 3.26, 24.53], [-3.53, 6.03, 24.7], [-0.94, 1.89, 24.7], [-5.0, 3.34, 25.89], [-5.41, 7.5, 25.88], [-2.9, 2.2, 26.01], [-1.47, 6.22, 25.98], [-4.14, 5.17, 27.07], [-6.29, 1.01, 27.0], [-1.71, 4.36, 27.58], [-1.93, 7.93, 27.5], [-3.94, 1.35, 28.09], [-0.29, 4.65, 29.92], [-1.52, 3.82, 29.13], [-3.17, 8.23, 28.56], [-1.02, 2.26, 29.11], [-4.26, 6.99, 28.52], [-2.59, 0.1, 30.09], [-2.97, 4.14, 29.9], [-0.44, 7.13, 30.18], [-4.93, 2.2, 29.94], [-7.43, 4.5, 7.52], [-8.98, 0.35, 7.52], [-11.45, 3.71, 7.01], [-10.93, 7.86, 7.01], [-6.98, 1.06, 8.08], [-9.44, 5.21, 8.07], [-10.42, 3.87, 8.28], [-5.98, 8.02, 8.29], [-9.44, 2.54, 8.44], [-6.96, 6.69, 8.46], [-11.08, 8.18, 9.71], [-11.27, 4.03, 9.71], [-9.04, 6.81, 9.81], [-7.37, 2.66, 9.81], [-10.41, 1.82, 10.87], [-0.02, 5.96, 10.87], [-8.39, 0.47, 11.02], [-8.0, 4.62, 11.02], [-9.87, 6.1, 12.21], [-6.51, 1.95, 12.21], [-7.45, 0.58, 12.38], [-8.94, 4.73, 12.38], [-6.51, 7.51, 12.56], [-9.87, 3.36, 12.56], [-8.0, 4.85, 13.75], [-8.38, 0.71, 13.75], [-5.96, 3.54, 13.86], [-10.43, 7.69, 13.86], [-7.45, 6.81, 14.95], [-8.94, 2.66, 14.95], [-11.36, 5.5, 15.06], [-10.98, 1.35, 15.06], [-6.89, 2.84, 16.25], [-9.49, 6.99, 16.25], [-10.43, 5.62, 16.43], [0.0, 1.47, 16.43], [-9.49, 4.25, 16.6], [-6.89, 0.11, 16.6], [-10.98, 1.6, 17.8], [-11.36, 5.74, 17.8], [-8.94, 0.29, 17.91], [-7.45, 4.43, 17.91], [-10.43, 3.55, 19.0], [-11.91, 7.7, 19.0], [-8.38, 2.24, 19.11], [-8.0, 6.39, 19.11], [-9.87, 7.88, 20.3], [-6.51, 3.73, 20.3], [-7.45, 2.36, 20.48], [-8.94, 6.51, 20.48], [-6.51, 1.0, 20.65], [-9.87, 5.14, 20.65], [-8.0, 6.63, 21.85], [-8.38, 2.49, 21.85], [-5.96, 5.32, 21.95], [-10.43, 1.18, 21.95], [-7.45, 0.3, 23.05], [-8.94, 4.44, 23.05], [-11.36, 7.28, 23.15], [-10.98, 3.13, 23.15], [-6.89, 4.62, 24.35], [-9.49, 0.48, 24.35], [-10.43, 7.4, 24.53], [0.0, 3.26, 24.53], [-9.49, 6.03, 24.7], [-6.89, 1.89, 24.7], [-11.0, 3.37, 25.91], [-11.39, 7.54, 25.88], [-8.94, 2.07, 26.03], [-7.41, 6.2, 25.92], [-10.74, 5.37, 27.14], [-0.21, 1.25, 27.06], [-8.67, 4.14, 27.29], [-8.38, 7.81, 27.23], [-9.99, 1.33, 28.28], [-6.33, 5.21, 28.17], [-7.51, 4.09, 28.47], [-9.26, 8.14, 28.59], [-6.91, 2.55, 28.58], [-10.47, 7.02, 28.83], [-8.24, 8.24, 29.88], [-8.18, 4.51, 29.93], [-6.18, 7.0, 29.84], [-10.53, 2.47, 30.1], [-1.71, 1.91, 48.99], [-11.64, 4.11, 48.9], [-11.64, 0.12, 48.73], [-1.71, 6.47, 48.85], [-11.64, 8.2, 46.1], [-1.71, 2.16, 46.13], [-1.71, 6.25, 46.13], [-3.7, 4.36, 46.07], [-1.71, 6.14, 43.37], [-11.64, 0.12, 43.32], [-11.64, 4.26, 43.32], [-1.71, 2.39, 43.26], [-11.64, 4.15, 40.63], [-1.71, 6.42, 40.57], [-1.71, 2.27, 40.57], [-3.7, 0.39, 40.52], [-1.71, 2.16, 37.88], [-11.64, 4.42, 37.83], [-11.64, 0.28, 37.83], [-1.71, 6.69, 37.77], [-11.64, 0.18, 35.15], [-1.73, 2.45, 35.1], [-1.71, 6.56, 35.05], [-3.71, 4.68, 34.92], [-1.67, 6.48, 32.34], [-11.66, 0.57, 32.49], [-11.69, 4.49, 32.29], [-1.66, 2.62, 32.42], [-5.68, 1.91, 48.99], [-3.69, 4.11, 48.9], [-3.7, 0.12, 48.73], [-5.68, 6.47, 48.85], [-3.7, 8.2, 46.1], [-5.68, 2.16, 46.13], [-5.68, 6.25, 46.13], [-7.67, 4.36, 46.07], [-5.68, 6.14, 43.37], [-3.7, 0.12, 43.32], [-3.7, 4.26, 43.32], [-5.68, 2.39, 43.26], [-3.7, 4.15, 40.63], [-5.68, 6.42, 40.57], [-5.68, 2.27, 40.57], [-7.67, 0.39, 40.52], [-5.68, 2.16, 37.88], [-3.7, 4.42, 37.83], [-3.7, 0.28, 37.83], [-5.68, 6.69, 37.77], [-3.71, 0.18, 35.09], [-5.67, 2.41, 34.97], [-5.69, 6.57, 34.98], [-7.65, 4.65, 34.91], [-5.65, 6.43, 32.2], [-3.53, 0.42, 32.21], [-3.59, 4.43, 32.14], [-5.69, 2.67, 32.13], [-9.65, 1.91, 48.99], [-7.66, 4.11, 48.9], [-7.67, 0.12, 48.73], [-9.65, 6.47, 48.85], [-7.67, 8.2, 46.1], [-9.66, 2.16, 46.13], [-9.66, 6.25, 46.13], [-11.64, 4.36, 46.07], [-9.66, 6.14, 43.37], [-7.67, 0.12, 43.32], [-7.67, 4.26, 43.32], [-9.66, 2.39, 43.26], [-7.67, 4.15, 40.63], [-9.65, 6.42, 40.57], [-9.65, 2.27, 40.57], [-11.64, 0.39, 40.52], [-9.66, 2.16, 37.88], [-7.67, 4.42, 37.83], [-7.67, 0.28, 37.83], [-9.66, 6.69, 37.77], [-7.67, 0.19, 35.07], [-9.65, 2.43, 35.07], [-9.65, 6.55, 35.01], [-11.64, 4.66, 35.04], [-9.75, 6.45, 32.32], [-7.8, 0.45, 32.11], [-7.74, 4.58, 32.12], [-9.69, 2.64, 32.31]], "relaxed_positions_A": [[-1.47, 4.5, 7.52], [-3.02, 0.35, 7.52], [-5.49, 3.71, 7.01], [-4.97, 7.86, 7.01], [-1.02, 1.06, 8.08], [-3.48, 5.21, 8.07], [-4.46, 3.87, 8.28], [-0.03, 8.02, 8.29], [-3.48, 2.54, 8.44], [-1.0, 6.69, 8.46], [-5.12, 8.18, 9.71], [-5.31, 4.03, 9.71], [-3.08, 6.81, 9.81], [-1.41, 2.66, 9.81], [-4.45, 1.82, 10.87], [-5.97, 5.96, 10.87], [-2.43, 0.47, 11.02], [-2.04, 4.62, 11.02], [-3.91, 6.1, 12.21], [-0.55, 1.95, 12.21], [-1.49, 0.58, 12.38], [-2.98, 4.73, 12.38], [-0.55, 7.51, 12.56], [-3.91, 3.36, 12.56], [-2.04, 4.85, 13.75], [-2.43, 0.71, 13.75], [0.0, 3.54, 13.86], [-4.47, 7.69, 13.86], [-1.49, 6.81, 14.95], [-2.98, 2.66, 14.95], [-5.4, 5.5, 15.06], [-5.02, 1.35, 15.06], [-0.94, 2.84, 16.25], [-3.53, 6.99, 16.25], [-4.47, 5.62, 16.43], [-5.96, 1.47, 16.43], [-3.53, 4.25, 16.6], [-0.94, 0.11, 16.6], [-5.02, 1.6, 17.8], [-5.4, 5.74, 17.8], [-2.98, 0.29, 17.91], [-1.49, 4.43, 17.91], [-4.47, 3.55, 19.0], [-5.96, 7.7, 19.0], [-2.43, 2.24, 19.11], [-2.04, 6.39, 19.11], [-3.91, 7.88, 20.3], [-0.55, 3.73, 20.3], [-1.49, 2.36, 20.48], [-2.98, 6.51, 20.48], [-0.55, 1.0, 20.65], [-3.91, 5.14, 20.65], [-2.04, 6.63, 21.85], [-2.43, 2.49, 21.85], [0.0, 5.32, 21.95], [-4.47, 1.18, 21.95], [-1.49, 0.3, 23.05], [-2.98, 4.44, 23.05], [-5.4, 7.28, 23.15], [-5.02, 3.13, 23.15], [-0.94, 4.62, 24.35], [-3.53, 0.48, 24.35], [-4.47, 7.4, 24.53], [-5.96, 3.26, 24.53], [-3.53, 6.03, 24.7], [-0.94, 1.89, 24.7], [-5.0, 3.35, 25.88], [-5.43, 7.51, 25.86], [-2.9, 2.2, 26.03], [-1.46, 6.21, 25.98], [-4.1, 5.13, 27.13], [-6.27, 0.98, 27.05], [-1.73, 4.41, 27.6], [-1.99, 7.97, 27.39], [-3.94, 1.38, 28.09], [-0.27, 4.65, 29.91], [-1.53, 3.85, 29.14], [-3.17, 8.24, 28.52], [-1.06, 2.28, 29.06], [-4.28, 7.02, 28.46], [-2.54, 0.04, 30.02], [-2.98, 4.18, 29.91], [-0.37, 7.11, 30.21], [-4.94, 2.2, 29.94], [-7.43, 4.5, 7.52], [-8.98, 0.35, 7.52], [-11.45, 3.71, 7.01], [-10.93, 7.86, 7.01], [-6.98, 1.06, 8.08], [-9.44, 5.21, 8.07], [-10.42, 3.87, 8.28], [-5.98, 8.02, 8.29], [-9.44, 2.54, 8.44], [-6.96, 6.69, 8.46], [-11.08, 8.18, 9.71], [-11.27, 4.03, 9.71], [-9.04, 6.81, 9.81], [-7.37, 2.66, 9.81], [-10.41, 1.82, 10.87], [-0.02, 5.96, 10.87], [-8.39, 0.47, 11.02], [-8.0, 4.62, 11.02], [-9.87, 6.1, 12.21], [-6.51, 1.95, 12.21], [-7.45, 0.58, 12.38], [-8.94, 4.73, 12.38], [-6.51, 7.51, 12.56], [-9.87, 3.36, 12.56], [-8.0, 4.85, 13.75], [-8.38, 0.71, 13.75], [-5.96, 3.54, 13.86], [-10.43, 7.69, 13.86], [-7.45, 6.81, 14.95], [-8.94, 2.66, 14.95], [-11.36, 5.5, 15.06], [-10.98, 1.35, 15.06], [-6.89, 2.84, 16.25], [-9.49, 6.99, 16.25], [-10.43, 5.62, 16.43], [0.0, 1.47, 16.43], [-9.49, 4.25, 16.6], [-6.89, 0.11, 16.6], [-10.98, 1.6, 17.8], [-11.36, 5.74, 17.8], [-8.94, 0.29, 17.91], [-7.45, 4.43, 17.91], [-10.43, 3.55, 19.0], [-11.91, 7.7, 19.0], [-8.38, 2.24, 19.11], [-8.0, 6.39, 19.11], [-9.87, 7.88, 20.3], [-6.51, 3.73, 20.3], [-7.45, 2.36, 20.48], [-8.94, 6.51, 20.48], [-6.51, 1.0, 20.65], [-9.87, 5.14, 20.65], [-8.0, 6.63, 21.85], [-8.38, 2.49, 21.85], [-5.96, 5.32, 21.95], [-10.43, 1.18, 21.95], [-7.45, 0.3, 23.05], [-8.94, 4.44, 23.05], [-11.36, 7.28, 23.15], [-10.98, 3.13, 23.15], [-6.89, 4.62, 24.35], [-9.49, 0.48, 24.35], [-10.43, 7.4, 24.53], [0.0, 3.26, 24.53], [-9.49, 6.03, 24.7], [-6.89, 1.89, 24.7], [-11.0, 3.38, 25.9], [-11.38, 7.55, 25.87], [-8.92, 2.1, 26.05], [-7.42, 6.17, 25.96], [-10.78, 5.35, 27.18], [-0.22, 1.25, 27.09], [-8.7, 4.15, 27.34], [-8.4, 7.85, 27.18], [-10.01, 1.35, 28.25], [-6.35, 5.23, 28.11], [-7.5, 4.09, 28.48], [-9.26, 8.17, 28.55], [-6.89, 2.57, 28.54], [-10.46, 7.04, 28.78], [-8.23, 8.26, 29.82], [-8.11, 4.5, 29.96], [-6.17, 7.01, 29.84], [-10.56, 2.47, 30.08], [-1.71, 1.85, 48.87], [-11.64, 4.04, 48.78], [-11.64, 0.05, 48.61], [-1.71, 6.41, 48.73], [-11.64, 8.14, 45.97], [-1.71, 2.1, 46.01], [-1.71, 6.19, 46.01], [-3.7, 4.3, 45.94], [-1.71, 6.08, 43.25], [-11.64, 0.06, 43.19], [-11.64, 4.2, 43.19], [-1.71, 2.32, 43.14], [-11.64, 4.09, 40.5], [-1.71, 6.35, 40.45], [-1.71, 2.21, 40.45], [-3.7, 0.33, 40.39], [-1.71, 2.09, 37.76], [-11.64, 4.36, 37.7], [-11.64, 0.21, 37.7], [-1.71, 6.63, 37.65], [-11.64, 0.11, 35.07], [-1.73, 2.43, 35.03], [-1.71, 6.53, 34.98], [-3.71, 4.69, 34.83], [-1.67, 6.44, 32.3], [-11.65, 0.61, 32.46], [-11.68, 4.51, 32.28], [-1.65, 2.66, 32.35], [-5.68, 1.85, 48.87], [-3.69, 4.04, 48.78], [-3.7, 0.05, 48.61], [-5.68, 6.41, 48.73], [-3.7, 8.14, 45.97], [-5.68, 2.1, 46.01], [-5.68, 6.19, 46.01], [-7.67, 4.3, 45.94], [-5.68, 6.08, 43.25], [-3.7, 0.06, 43.19], [-3.7, 4.2, 43.19], [-5.68, 2.32, 43.14], [-3.7, 4.09, 40.5], [-5.68, 6.35, 40.45], [-5.68, 2.21, 40.45], [-7.67, 0.33, 40.39], [-5.68, 2.09, 37.76], [-3.7, 4.36, 37.7], [-3.7, 0.21, 37.7], [-5.68, 6.63, 37.65], [-3.7, 0.12, 35.01], [-5.66, 2.38, 34.92], [-5.68, 6.55, 34.92], [-7.65, 4.66, 34.84], [-5.64, 6.39, 32.17], [-3.49, 0.41, 32.15], [-3.58, 4.43, 32.12], [-5.69, 2.72, 32.11], [-9.65, 1.85, 48.87], [-7.66, 4.04, 48.78], [-7.67, 0.05, 48.61], [-9.65, 6.41, 48.73], [-7.67, 8.14, 45.97], [-9.66, 2.1, 46.01], [-9.65, 6.19, 46.01], [-11.64, 4.3, 45.94], [-9.65, 6.08, 43.25], [-7.67, 0.06, 43.19], [-7.67, 4.2, 43.19], [-9.65, 2.32, 43.14], [-7.67, 4.09, 40.5], [-9.65, 6.35, 40.45], [-9.65, 2.21, 40.45], [-11.64, 0.33, 40.39], [-9.65, 2.09, 37.76], [-7.67, 4.36, 37.7], [-7.67, 0.21, 37.7], [-9.65, 6.63, 37.65], [-7.67, 0.12, 34.99], [-9.66, 2.41, 35.02], [-9.65, 6.53, 34.94], [-11.64, 4.68, 34.95], [-9.74, 6.42, 32.27], [-7.83, 0.46, 32.07], [-7.74, 4.59, 32.12], [-9.69, 2.69, 32.28]], "largest_force_eV_per_A": 0.06}, "notes_on_the_results": {"warnings": ["The joined cell has rearranged, moving an atom of O in Ag₂SeO₄ by 1.8 Å, and another search could end elsewhere."]}, "run_times": ["structure search with the learned potential PET-MAD and D3 (252 atoms): 732 s on 16 vCPUs (Intel Xeon).", "r²SCAN+rVV10 potentials and edges of a bulk crystal in our DFT code, 2 runs (4 to 14 atoms): 7 to 8 s each on 16 vCPUs (AMD EPYC, Intel Xeon).", "HSE06 band edges of a bulk crystal in our DFT code (14 atoms): 20 s on 16 vCPUs (AMD EPYC).", "HSE06 band edges of a bulk crystal in our DFT code (4 atoms): 19 s on 16 vCPUs (AMD EPYC).", "r²SCAN+rVV10 relaxation of a slab in our DFT code, 3 runs (84 to 252 atoms): 99 to 1,057 s each on 16 vCPUs (Intel Xeon).", "r²SCAN+rVV10 single point of a slab in our DFT code, 3 runs (84 to 252 atoms): 41 to 545 s each on 16 vCPUs (AMD EPYC, Intel Xeon)."]}